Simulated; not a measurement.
{"material": "I4/mmm TiGa₃(112) on P2₁/m HfS₃(001)", "family": "metals on semiconductors and insulators", "design": {"substrate": "HfS3", "film": "TiGa3", "fit": 1}, "method": "One abrupt interface between two stoichiometric slabs in vacuum, at 0 K, with the film strained to the substrate. Indices are on the axes of each space group's standard setting. Each crystal was relaxed beforehand in r²SCAN+rVV10 in VASP. The learned potential PET-MAD ranked its faces and endings, and with D3 chose the arrangement, and but for magnetic metals and some other magnets set the film's thinning and inner displacements and each slab's far face, which DFT holds as they are. r²SCAN+rVV10 in our DFT code (PAW, 480 eV, dipole correction) relaxed up to 6 Å on each side of the interface, and the same atoms of each slab alone, for up to three pairs of endings. The values are those of the pair with the highest work of separation less the cost of its two cuts, which is the potential's less what the bare slabs gain in DFT. Band edges are those of the unstrained bulk crystals in HSE06, plus any spin–orbit shift from r²SCAN in VASP, lined up by the atoms' potentials in each slab's middle, and followed to the interface along any field there.", "check_against_measurements": {"summary": "The barriers were compared with published measurements on 249 pairs, whatever face was measured and with a pair's two barriers related by its measured gap, and were 0.45 eV off for electrons and 0.53 for holes (root mean square), with the largest misses on wide gaps. Their differences between two substrates under one metal beat predicting none, though for electrons only narrowly without the gaps of over 5 eV, but those between two metals on one substrate didn't: they were 0.44 eV off against 0.38, though 70% of those measured at 0.2 eV or more had the right sign. The works were compared with those of 62 pairs, mostly from liquid drops on ceramics or glass and then raised by 28% (the median by which the solid metals' calculated surface energies exceed their liquids' measured surface tensions), and were 0.76 J/m² too high on average, most of all on nitrides, SiC and diamond, and their differences were worse than predicting none (1.04 against 0.54 J/m²). The dipole is unchecked. Where two metals' barriers were calculated to differ by 0.65 eV or more, the measured difference was typically a third of that, so a ranking of metals is the calculation's, and may not hold in real contacts. The 25 electron barriers that were calculated at 0.6 eV or less, with 1.5 eV or more for holes, were 0.5 eV too low on average. About a fifth of the library was added after this comparison: most of its magnets, ordered alloys and semimetals, every crystal of over 24 atoms, and those with Pr, Nd or a noble gas. Eleven electron barriers with those metals, seven of them Cr's, were then 0.77 eV off, or 0.43 without Cr on BN, which was 2.2 eV too low. Three more were stopped unfinished.", "properties": {"electron barrier": {"bar": "missed, with an error in a change of substrate of 0.63 eV, against a bar of 0.40 and 1.31 for predicting no change", "least_change_taken_as_resolved": "0.65 eV"}, "hole barrier": {"bar": "missed, with an error in a change of substrate of 0.80 eV, against a bar of 0.40 and 1.71 for predicting no change", "least_change_taken_as_resolved": "0.8 eV"}}, "failed": {"a barrier's change between two metals on one substrate": "an error of 0.44 eV, against a bar of 0.40 and 0.38 for predicting no change", "work of separation": "an error in a change of 1.04 J/m², against a bar of 0.45 and 0.54 for predicting no change"}}, "known_limit": "Against measurements of liquid metals on crystals with a gap, this method's works of separation did worse than predicting no change. They are those of ideal, clean faces, and can be many times the measured ones, above all on diamond, SiC and nitrides.", "warnings": ["Nothing tests how far the two crystals would react in time, or whether this interface could be grown. Other faces, endings or oxygen contents can give very different values."], "substrate": {"formula": "HfS3", "space_group": "P2_1/m", "lattice_lengths_A": [5.096, 3.591, 8.996], "face": "(001)", "cells_in_the_ending": 1, "outer_planes_before_relaxing": "S₂, Hf at 1.6 Å, S at 2.5 Å", "on_the_relaxed_bare_face": "each element's outermost atom lies at a depth of 0.0 Å for S and 1.6 Å for Hf", "hse06_gap_eV": 1.94, "r2scan_rvv10_gap_without_spin_orbit_coupling_eV": 1.41, "spin_orbit_coupling_included": true, "bare_ionisation_energy_eV": 6.54, "bare_electron_affinity_eV": 4.6}, "film": {"formula": "TiGa3", "space_group": "I4/mmm", "lattice_lengths_A": [3.751, 3.751, 8.709], "face": "(112)", "cells_in_the_ending": 1, "outer_planes_before_relaxing": "TiGa₃, TiGa₃ at 2.3 Å", "on_the_relaxed_bare_face": "each element's outermost atom lies at a depth of 0.0 Å for Ga and 0.3 Å for Ti", "note": "The lattice lengths are the unstrained crystal's, and the bare levels the strained film's.", "bare_work_function_eV": 4.12}, "fit": "2 cells of TiGa₃(112) on 3 of HfS₃(001), with [11-1] along [100], in 54.9 Å² and 120 atoms; the film is strained by +1.6% and −0.1% in the plane and −0.1% along its normal", "values": {"electron_barrier_eV": 0.3, "hole_barrier_eV": 1.64, "work_of_separation_J_per_m2": 0.84, "shortest_distance_across_A": 2.38, "interface_dipole_eV": -0.79}, "standard_errors": {}, "definitions": {"electron_barrier_eV": "The substrate's conduction edge less the Fermi level.", "hole_barrier_eV": "The Fermi level less the substrate's valence edge.", "work_of_separation_J_per_m2": "The energy to part the interface into two relaxed slabs, with the film still strained.", "shortest_distance_across_A": "The shortest distance between an atom of the substrate and one of the film.", "interface_dipole_eV": "How far joining raises the film's levels against the substrate's, from where a common vacuum level puts them."}, "search": ["the learned potential PET-MAD, with D3's dispersion, relaxed 32 placings, and has a work of separation of 0.99 J/m² for this one", "HfS₃ ends, before relaxing and in one cell of its face, in S₂, Hf at 1.6 Å, S at 2.5 Å", "TiGa₃ ends, before relaxing and in one cell of its face, in TiGa₃, TiGa₃ at 2.3 Å"], "other_endings": [], "bonding": "shortest distance across 2.38 Å (Ga–S, the film's atom first); contacts within 1.17 times their covalent radii and 0.7 Å of both atoms' shortest: Ga–S 5.5 per nm² at 2.38–2.45 Å, Ti–S 3.6 per nm² at 2.56–2.57 Å", "structure": {"cell_A": [[0.0, 5.096, 0.0], [-10.773, 0.0, 0.0], [0.0, 0.0, 51.2]], "symbols": "S S Hf S S Hf S S S S Hf S S Hf S S S S Hf S S Hf S S S S Hf S S Hf S S S S Hf S S Hf S S S S Hf S S Hf S S S S Hf S S Hf S S S S Hf S S Hf S S S S Hf S S Hf S S Ti Ga Ga Ga Ti Ga Ga Ga Ti Ga Ga Ga Ti Ga Ga Ga Ti Ga Ga Ga Ti Ga Ga Ga Ti Ga Ga Ga Ti Ga Ga Ga Ti Ga Ga Ga Ti Ga Ga Ga Ti Ga Ga Ga Ti Ga Ga Ga", "substrate_atoms": 72, "positions_from_the_learned_potential_A": [[-6.28, 4.94, 6.85], [-6.29, 1.92, 6.86], [-4.49, 0.88, 8.41], [-4.49, 3.43, 9.31], [-6.29, 0.87, 10.26], [-6.28, 3.42, 11.16], [-4.49, 2.38, 12.7], [-4.49, 4.45, 12.72], [-6.28, 1.02, 15.76], [-6.28, 3.1, 15.77], [-4.49, 2.05, 17.32], [-4.49, 4.6, 18.22], [-6.28, 2.05, 19.17], [-6.28, 4.6, 20.07], [-4.49, 3.56, 21.62], [-4.49, 0.54, 21.63], [-6.28, 2.2, 24.68], [-6.28, 4.28, 24.69], [-4.49, 3.23, 26.24], [-4.49, 0.69, 27.19], [-6.28, 3.23, 28.08], [-6.28, 0.73, 29.03], [-4.54, 4.49, 30.41], [-4.42, 1.95, 30.6], [-2.69, 4.94, 6.85], [-2.7, 1.92, 6.86], [-0.9, 0.88, 8.41], [-0.9, 3.43, 9.31], [-2.69, 0.87, 10.26], [-2.69, 3.42, 11.16], [-0.9, 2.38, 12.7], [-0.9, 4.45, 12.72], [-2.69, 1.02, 15.76], [-2.69, 3.1, 15.77], [-0.9, 2.05, 17.32], [-0.9, 4.6, 18.22], [-2.69, 2.05, 19.17], [-2.69, 4.6, 20.07], [-0.9, 3.56, 21.62], [-0.9, 0.54, 21.63], [-2.69, 2.2, 24.68], [-2.69, 4.28, 24.69], [-0.9, 3.23, 26.24], [-0.89, 0.69, 27.18], [-2.7, 3.23, 28.07], [-2.69, 0.69, 29.03], [-0.89, 4.53, 30.46], [-0.89, 1.97, 30.4], [-9.87, 4.94, 6.85], [-9.88, 1.92, 6.86], [-8.08, 0.88, 8.41], [-8.08, 3.43, 9.31], [-9.88, 0.87, 10.26], [-9.87, 3.42, 11.16], [-8.08, 2.38, 12.7], [-8.08, 4.45, 12.72], [-9.87, 1.02, 15.76], [-9.87, 3.1, 15.77], [-8.08, 2.05, 17.32], [-8.08, 4.6, 18.22], [-9.87, 2.05, 19.17], [-9.87, 4.6, 20.07], [-8.08, 3.56, 21.62], [-8.08, 0.54, 21.63], [-9.87, 2.2, 24.68], [-9.87, 4.28, 24.69], [-8.08, 3.23, 26.24], [-8.07, 0.69, 27.19], [-9.87, 3.23, 28.07], [-9.87, 0.69, 29.03], [-8.02, 4.48, 30.41], [-8.14, 1.95, 30.6], [-0.91, 0.11, 44.08], [-3.6, 4.88, 44.35], [-2.18, 2.58, 44.23], [-10.41, 2.57, 44.24], [-3.6, 1.43, 42.06], [-0.91, 1.49, 41.92], [-10.34, 4.0, 41.97], [-2.25, 4.0, 41.97], [-0.91, 2.85, 39.72], [-3.61, 2.86, 39.72], [-2.26, 0.31, 39.72], [-10.34, 0.31, 39.72], [-3.62, 4.25, 37.5], [-0.91, 4.28, 37.46], [-10.35, 1.71, 37.47], [-2.25, 1.71, 37.47], [-0.92, 0.59, 35.13], [-3.6, 0.6, 35.3], [-2.25, 3.12, 35.24], [-10.35, 3.13, 35.24], [-3.63, 1.95, 33.06], [-0.91, 2.12, 32.83], [-10.3, 4.5, 32.98], [-2.3, 4.49, 32.99], [-6.3, 0.11, 44.08], [-8.99, 4.88, 44.35], [-7.56, 2.58, 44.23], [-5.03, 2.57, 44.24], [-8.99, 1.43, 42.06], [-6.29, 1.49, 41.92], [-4.95, 4.0, 41.97], [-7.64, 4.0, 41.97], [-6.3, 2.85, 39.72], [-8.99, 2.86, 39.72], [-7.64, 0.31, 39.72], [-4.95, 0.31, 39.72], [-8.99, 4.25, 37.5], [-6.3, 4.33, 37.47], [-4.97, 1.71, 37.47], [-7.63, 1.72, 37.47], [-6.3, 0.62, 35.04], [-9.0, 0.61, 35.29], [-7.69, 3.15, 35.29], [-4.91, 3.15, 35.29], [-8.96, 1.95, 33.05], [-6.3, 2.46, 33.1], [-4.82, 4.57, 32.86], [-7.78, 4.57, 32.85]], "relaxed_positions_A": [[-6.28, 4.94, 6.85], [-6.29, 1.92, 6.86], [-4.49, 0.88, 8.41], [-4.49, 3.43, 9.31], [-6.29, 0.87, 10.26], [-6.28, 3.42, 11.16], [-4.49, 2.38, 12.7], [-4.49, 4.45, 12.72], [-6.28, 1.02, 15.76], [-6.28, 3.1, 15.77], [-4.49, 2.05, 17.32], [-4.49, 4.6, 18.22], [-6.28, 2.05, 19.17], [-6.28, 4.6, 20.07], [-4.49, 3.56, 21.62], [-4.49, 0.54, 21.63], [-6.28, 2.2, 24.68], [-6.28, 4.28, 24.69], [-4.49, 3.23, 26.24], [-4.49, 0.69, 27.19], [-6.28, 3.24, 28.07], [-6.28, 0.74, 29.07], [-4.54, 4.5, 30.42], [-4.44, 1.97, 30.57], [-2.69, 4.94, 6.85], [-2.7, 1.92, 6.86], [-0.9, 0.88, 8.41], [-0.9, 3.43, 9.31], [-2.69, 0.87, 10.26], [-2.69, 3.42, 11.16], [-0.9, 2.38, 12.7], [-0.9, 4.45, 12.72], [-2.69, 1.02, 15.76], [-2.69, 3.1, 15.77], [-0.9, 2.05, 17.32], [-0.9, 4.6, 18.22], [-2.69, 2.05, 19.17], [-2.69, 4.6, 20.07], [-0.9, 3.56, 21.62], [-0.9, 0.54, 21.63], [-2.69, 2.2, 24.68], [-2.69, 4.28, 24.69], [-0.9, 3.23, 26.24], [-0.9, 0.69, 27.18], [-2.7, 3.23, 28.07], [-2.69, 0.68, 29.06], [-0.89, 4.53, 30.44], [-0.9, 1.99, 30.38], [-9.87, 4.94, 6.85], [-9.88, 1.92, 6.86], [-8.08, 0.88, 8.41], [-8.08, 3.43, 9.31], [-9.88, 0.87, 10.26], [-9.87, 3.42, 11.16], [-8.08, 2.38, 12.7], [-8.08, 4.45, 12.72], [-9.87, 1.02, 15.76], [-9.87, 3.1, 15.77], [-8.08, 2.05, 17.32], [-8.08, 4.6, 18.22], [-9.87, 2.05, 19.17], [-9.87, 4.6, 20.07], [-8.08, 3.56, 21.62], [-8.08, 0.54, 21.63], [-9.87, 2.2, 24.68], [-9.87, 4.28, 24.69], [-8.08, 3.23, 26.24], [-8.07, 0.69, 27.19], [-9.86, 3.23, 28.06], [-9.88, 0.68, 29.06], [-8.03, 4.49, 30.42], [-8.13, 1.96, 30.57], [-0.91, 0.14, 44.09], [-3.61, 4.91, 44.36], [-2.18, 2.61, 44.24], [-10.41, 2.61, 44.25], [-3.6, 1.46, 42.07], [-0.91, 1.52, 41.93], [-10.34, 4.03, 41.98], [-2.25, 4.03, 41.98], [-0.92, 2.89, 39.73], [-3.61, 2.89, 39.73], [-2.26, 0.34, 39.73], [-10.34, 0.34, 39.73], [-3.62, 4.28, 37.5], [-0.91, 4.3, 37.46], [-10.34, 1.73, 37.48], [-2.26, 1.73, 37.48], [-0.91, 0.59, 35.09], [-3.6, 0.59, 35.27], [-2.26, 3.12, 35.27], [-10.35, 3.12, 35.26], [-3.64, 1.95, 33.0], [-0.92, 2.09, 32.76], [-10.33, 4.46, 33.0], [-2.27, 4.45, 33.01], [-6.3, 0.14, 44.09], [-8.99, 4.91, 44.36], [-7.56, 2.61, 44.24], [-5.03, 2.61, 44.25], [-8.99, 1.46, 42.07], [-6.29, 1.52, 41.93], [-4.95, 4.03, 41.98], [-7.64, 4.03, 41.98], [-6.3, 2.89, 39.73], [-9.0, 2.89, 39.73], [-7.65, 0.34, 39.73], [-4.95, 0.34, 39.73], [-8.98, 4.28, 37.5], [-6.3, 4.33, 37.46], [-4.97, 1.73, 37.47], [-7.64, 1.73, 37.47], [-6.3, 0.6, 35.03], [-9.0, 0.6, 35.26], [-7.67, 3.15, 35.27], [-4.94, 3.15, 35.27], [-8.96, 1.95, 32.99], [-6.3, 2.41, 33.04], [-4.83, 4.54, 32.84], [-7.78, 4.54, 32.84]], "largest_force_eV_per_A": 0.056}, "run_times": ["structure search with the learned potential PET-MAD and D3 (120 atoms): 183 s on 16 vCPUs (AMD EPYC).", "r²SCAN+rVV10 potentials and edges of a bulk crystal in our DFT code (8 atoms): 7 s on 16 vCPUs (Intel Xeon).", "HSE06 band edges of a bulk crystal in our DFT code (8 atoms): 13 s on 16 vCPUs (Intel Xeon).", "r²SCAN+rVV10 relaxation of a slab in our DFT code, 3 runs (48 to 120 atoms): 73 to 573 s each on 16 vCPUs (Intel Xeon).", "r²SCAN+rVV10 single point of a slab in our DFT code, 3 runs (48 to 120 atoms): 47 to 478 s each on 16 vCPUs (Intel Xeon)."]}